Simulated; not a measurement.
{"property": "binding of a point defect to a dislocation", "host": "Pt", "host_structure": "fcc", "dislocation": "1/2⟨110⟩ 60° dislocation", "burgers_vector": "1/2⟨110⟩, 2.77 Å long", "line": "⟨110⟩", "glide_plane": "{111}", "defect": "Ir in place of Pt", "series": ["Substitutes for Pt, and its vacancy, at the 1/2⟨110⟩ 60° dislocation in Pt, by defect", "Ir in place of Pt at the dislocations of Pt, by dislocation", "Substitutional Ir at the 1/2⟨110⟩ 60° dislocation in fcc elements, by host"], "definition": "The defect's energy in the perfect crystal less that at its best place found at the core, each over the same cell without it, so that a positive value means attraction. The defect is defined by the atoms added and removed, and may take any shape.", "cell": "A periodic cell of 630 atoms, 8.3 Å long along the line, has two straight dislocations of opposite sign. Each lies 22 Å from the nearest other, and the cell was strained to cancel its mean normal stresses across the line, which leaves shear stresses of up to 0.9 GPa. Like dislocations repeat every 42 Å on a glide plane, which makes a split or spread core narrower than a lone one. One dislocation takes the defect.", "method": "Plane-wave PAW DFT in our DFT code, at 0 K, with no vibrations or spin–orbit coupling. Every run has a cutoff of 330 eV (the middle of its fade, and below the program's default for many elements), with our DFT code's larger frozen core for Pt, and Gaussian smearing of 0.25 eV. PBEsol relaxed the structures, at its own lattice. The values in r²SCAN and RPBE are single points on those, scaled to each one's own volume. Each supercell's energy follows our DFT code's search for lower electronic states, magnetic ones included. The reference is a perfect supercell of 243 atoms with the same length along the line. Forces are under 0.02 eV/Å, with the atoms over 11 Å across the line from the defect held, on a 1×1×2 k-mesh that is shifted by a quarter step. Half-shifted meshes of 2×2×8 and 3×3×8 in the two cells, run from the same moments with no new search, change PBEsol's binding by -0.01 eV, which is added to each method's value. They also decide between places within 0.08 eV.", "search": "At the core the learned potential PET-MAD made 37 relaxations, from unlike sites and from random leaps. DFT relaxed 5 structures: the lowest of those and some sites picked for their strain or bonding. The perfect crystal was searched likewise, with 1 in DFT.", "known_errors": "This kind of calculation narrowly missed its check against measurements. r²SCAN gave 9 of 13 bindings within a factor of 1.5 (median error 18%), while H in Al, N in Fe, O in Ta and Ag in Al were 36 to 70% too weak. Differences between like cases had 13 of 16 signs right, but a median error of 53%, where 50% was allowed. That covers only the hosts Al, Fe, Ni, Cu, Ag, Ta and W. In a test with embedded-atom potentials, this cell bound a vacancy 15% more strongly in Al and 26% more strongly in Cu than a cell over twice as wide. In 5 DFT repeats, a line at least half as long again changed the binding by 0.015 eV (3%) on average. In 11 random cases, a search twice as wide and from another seed changed none by over 0.03 eV (3%). On nine bindings in Al, Cu, Mo and W, eight of them in smaller cells, r²SCAN in VASP differed by 0.012 eV (2%) on average, and by at most 0.035 eV (9%). On 27 in Al, Nb and Ta it differed by 0.029 eV (4%) on average, and most for Fe, whose moments differed too: by 0.12 eV (14%) in Ta, and by 0.23 eV in Nb, where our DFT code found no binding. In 58 tests of r²SCAN, PBEsol and RPBE on small cells, these settings gave forces within 0.5% of those at 600 eV with the default cores.", "doubts": ["Some of these results are doubtful; see the notes after them."], "binding_energy_eV": {"PBEsol": 0.0, "r²SCAN": 0.02, "RPBE": 0.02}, "agreement": "At least one is within 0.03 eV of zero, so the sign is unsure. They span 0.02 eV, or 150% of their mean size.", "by_place": {"about": "PBEsol's binding at each unlike place that it relaxed, on the relaxations' mesh, plus the finer meshes' change of the best place's binding. So the other rows can be 0.1 eV off.", "columns": ["x from the core's middle (Å)", "y", "the clean site's volume (% over the crystal's)", "nearest atoms", "binding (eV)"], "rows": [[-2.0, -0.4, -1.8, "11 Pt at 2.61–2.79 Å", 0.0], [-2.8, -5.0, -1.1, "12 Pt at 2.69–2.80 Å", -0.01], [-7.7, -11.7, -0.2, "12 Pt at 2.72–2.79 Å", -0.01, "between the dislocations"], [2.5, -0.4, -0.4, "11 Pt at 2.59–2.80 Å", -0.04], [0.9, 2.0, 7.7, "12 Pt at 2.66–3.31 Å", -0.21]]}, "structures_in_PBEsol": {"about": "Of the main states. Atoms are given in Å from the guest, with z along the line, and at the core y normal to {111}. The crystal's nearest neighbours are 2.77 Å apart. A Löwdin charge depends on its basis, and suits only a comparison of the two places.", "clean_core": {"atoms_unlike_the_crystal's_by_common_neighbour_analysis_in_2.77_ang_of_line": {"hcp": 4, "other": 3}}, "at_the_core": {"ang_from_the_core's_middle": 2.0, "side": "the extra half-plane's (compressed)", "clean_site's_Voronoi_volume_percent_over_the_crystal's": -1.8, "nearest_atoms": "11 Pt at 2.61–2.79 Å", "ang_off_its_site": 0.05, "host_atoms_that_moved_over_0.3_bonds": 0, "Lowdin_charge_e": 0.15, "moment_added_to_the_cell_muB": 0.0, "atoms": ["Ir 0.00 0.00 0.00", "Pt 2.25 0.10 1.33", "Pt -2.25 0.09 -1.33", "Pt 2.24 0.10 -1.41", "Pt -2.25 0.08 1.42", "Pt 0.26 2.32 -1.33", "Pt 0.24 2.32 1.40", "Pt 0.73 -2.27 1.31", "Pt -1.60 -2.24 -0.02", "Pt 0.00 0.03 -2.75", "Pt 0.01 0.03 2.76", "Pt 0.73 -2.27 -1.45", "Pt -2.39 2.40 0.10", "Pt 3.06 -2.25 -0.12", "Pt 2.97 2.40 0.14", "Pt -1.61 -2.27 2.76", "Pt -1.61 -2.26 -2.79"]}, "in_the_perfect_crystal": {"nearest_atoms": "12 Pt at 2.75–2.76 Å", "ang_off_its_site": 0.0, "host_atoms_that_moved_over_0.3_bonds": 0, "Lowdin_charge_e": 0.16, "moment_added_to_the_cell_muB": 0.0, "atoms": ["Ir 0.00 0.00 0.00", "Pt 2.38 0.00 1.38", "Pt -2.38 0.00 -1.38", "Pt -0.79 2.25 -1.38", "Pt 0.79 -2.25 1.38", "Pt -0.79 2.25 1.38", "Pt 0.79 -2.25 -1.38", "Pt 1.59 2.25 0.00", "Pt -2.38 0.00 1.38", "Pt -1.59 -2.25 0.00", "Pt 2.38 0.00 -1.38", "Pt 0.00 0.00 -2.76", "Pt 0.00 0.00 2.76", "Pt -3.20 2.27 0.00", "Pt 3.20 -2.27 0.00", "Pt 1.60 2.27 2.77", "Pt -1.60 -2.27 -2.77", "Pt -1.60 -2.27 2.78", "Pt 1.60 2.27 -2.78"]}}, "notes_on_the_results": {"doubts": ["The defect is hardly bound or is repelled, so the value is only that of the best place tried, 2 Å from the core's middle, and would tend to zero farther out."]}, "run_times": ["PBEsol relaxation of the host alone in the dipole's cell, with a search for lower electronic states, in our DFT code (630 atoms): 167 s on one H200.", "a search of a defect's sites and shapes, with the learned potential PET-MAD, 2 runs (243 to 630 atoms): 100 to 127 s each on 16 vCPUs (Intel Xeon).", "PBEsol relaxation of the defect in the dipole's cell, with a search for lower electronic states, in our DFT code, 5 runs (630 atoms): 158 to 165 s each on one H100.", "PBEsol single point of the host alone in the dipole's cell, on a finer mesh, in our DFT code (630 atoms): 90 s on one H200.", "PBEsol single point of the defect in the dipole's cell, on a finer mesh, in our DFT code, 3 runs (630 atoms): 164 to 165 s each on one H100.", "r²SCAN single point of the defect in the dipole's cell, with a search for lower electronic states, in our DFT code (630 atoms): 279 s on one H100.", "r²SCAN single point of the host alone in the dipole's cell, with a search for lower electronic states, in our DFT code (630 atoms): 267 s on one H100.", "RPBE single point of the defect in the dipole's cell, with a search for lower electronic states, in our DFT code (630 atoms): 143 s on one H100.", "RPBE single point of the host alone in the dipole's cell, with a search for lower electronic states, in our DFT code (630 atoms): 136 s on one H100.", "PBEsol relaxation of the host alone in the perfect supercell, with a search for lower electronic states, in our DFT code (243 atoms): 576 s on 16 vCPUs (AMD EPYC).", "PBEsol relaxation of the defect in the perfect supercell, with a search for lower electronic states, in our DFT code (243 atoms): 28 s on one H100.", "PBEsol single point of the host alone in the perfect supercell, on a finer mesh, in our DFT code (243 atoms): 25 s on one H200.", "PBEsol single point of the defect in the perfect supercell, on a finer mesh, in our DFT code (243 atoms): 28 s on one H100.", "r²SCAN single point of the defect in the perfect supercell, with a search for lower electronic states, in our DFT code (243 atoms): 43 s on one H100.", "r²SCAN single point of the host alone in the perfect supercell, with a search for lower electronic states, in our DFT code (243 atoms): 1,167 s on 16 vCPUs (AMD EPYC).", "RPBE single point of the defect in the perfect supercell, with a search for lower electronic states, in our DFT code (243 atoms): 25 s on one H100.", "RPBE single point of the host alone in the perfect supercell, with a search for lower electronic states, in our DFT code (243 atoms): 668 s on 16 vCPUs (AMD EPYC)."]}